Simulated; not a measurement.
{"property": "binding of a point defect to a dislocation", "host": "Mo", "host_structure": "bcc", "dislocation": "⟨100⟩ edge dislocation", "burgers_vector": "⟨100⟩, 3.13 Å long", "line": "⟨011⟩", "glide_plane": "{011}", "defect": "Sn in place of Mo", "series": ["Substitutes for Mo, and its vacancy, at the ⟨100⟩ edge dislocation in Mo, by defect", "Sn in place of Mo at the dislocations of Mo, by dislocation", "Substitutional Sn at the ⟨100⟩ edge dislocation in bcc elements, by host"], "definition": "The defect's energy in the perfect crystal less that at its best place found at the core, each over the same cell without it, so that a positive value means attraction. The defect is defined by the atoms added and removed, and may take any shape.", "cell": "A periodic cell of 588 atoms, 8.9 Å long along the line, has two straight dislocations of opposite sign. Each lies 20 Å from the nearest other, and the cell was strained to cancel its mean normal stresses across the line, which leaves shear stresses of up to 0.5 GPa. One dislocation takes the defect.", "method": "Plane-wave PAW DFT in our DFT code, at 0 K, with no vibrations or spin–orbit coupling. Every run has a cutoff of 330 eV (the middle of its fade, and below the program's default for many elements) and Gaussian smearing of 0.25 eV. PBEsol relaxed the structures, at its own lattice. The values in r²SCAN and RPBE are single points on those, scaled to each one's own volume. Each supercell's energy follows our DFT code's search for lower electronic states, magnetic ones included. The reference is a perfect supercell of 252 atoms with the same length along the line. Forces are under 0.02 eV/Å, with the atoms over 11 Å across the line from the defect held, on a 1×1×2 k-mesh that is shifted by a quarter step. Half-shifted meshes of 2×2×7 and 3×3×7 in the two cells, run from the same moments with no new search, change PBEsol's binding by +0.00 eV, which is added to each method's value. They also decide between places within 0.08 eV.", "search": "At the core the learned potential PET-MAD made 47 relaxations, from unlike sites and from random leaps. DFT relaxed 5 structures: the lowest of those and some sites picked for their strain or bonding. The perfect crystal was searched likewise, with 1 in DFT.", "known_errors": "This kind of calculation narrowly missed its check against measurements. r²SCAN gave 9 of 13 bindings within a factor of 1.5 (median error 18%), while H in Al, N in Fe, O in Ta and Ag in Al were 36 to 70% too weak. Differences between like cases had 13 of 16 signs right, but a median error of 53%, where 50% was allowed. That covers only the hosts Al, Fe, Ni, Cu, Ag, Ta and W. In a test with embedded-atom potentials, this cell bound a vacancy 3% more strongly in W and 0% more strongly in Fe than a cell over twice as wide. In 5 DFT repeats, a line at least half as long again changed the binding by 0.015 eV (3%) on average. In 11 random cases, a search twice as wide and from another seed changed none by over 0.03 eV (3%). On nine bindings in Al, Cu, Mo and W, eight of them in smaller cells, r²SCAN in VASP differed by 0.012 eV (2%) on average, and by at most 0.035 eV (9%). On 27 in Al, Nb and Ta it differed by 0.029 eV (4%) on average, and most for Fe, whose moments differed too: by 0.12 eV (14%) in Ta, and by 0.23 eV in Nb, where our DFT code found no binding. In 58 tests of r²SCAN, PBEsol and RPBE on small cells, these settings gave forces within 0.5% of those at 600 eV with the default cores.", "binding_energy_eV": {"PBEsol": 1.44, "r²SCAN": 1.45, "RPBE": 1.41}, "agreement": "All find attraction. They span 0.04 eV, or 3% of their mean size.", "by_place": {"about": "PBEsol's binding at each unlike place that it relaxed, on the relaxations' mesh, plus the finer meshes' change of the best place's binding. So the other rows can be 0.1 eV off.", "columns": ["x from the core's middle (Å)", "y", "the clean site's volume (% over the crystal's)", "nearest atoms", "binding (eV)"], "rows": [[-0.8, 3.0, 18.1, "13 Mo at 2.91–3.63 Å", 1.44], [0.8, 2.9, 12.5, "12 Mo at 2.95–3.17 Å", 1.42], [0.8, 1.2, 23.7, "9 Mo at 2.67–3.24 Å", 1.28], [0.7, -1.1, -6.2, "11 Mo at 2.66–3.29 Å", 0.49], [3.9, -14.6, -0.3, "14 Mo at 2.77–3.15 Å", -0.03, "between the dislocations"]]}, "structures_in_PBEsol": {"about": "Of the main states. Atoms are given in Å from the guest, with z along the line, and at the core y normal to {011}. The crystal's nearest neighbours are 2.71 Å apart. A Löwdin charge depends on its basis, and suits only a comparison of the two places.", "clean_core": {"atoms_unlike_the_crystal's_by_common_neighbour_analysis_in_4.43_ang_of_line": {"other": 12}}, "at_the_core": {"ang_from_the_core's_middle": 3.1, "side": "away from the extra half-plane (stretched)", "clean_site's_Voronoi_volume_percent_over_the_crystal's": 18.1, "nearest_atoms": "13 Mo at 2.91–3.63 Å", "ang_off_its_site": 0.2, "host_atoms_that_moved_over_0.3_bonds": 0, "Lowdin_charge_e": -0.47, "moment_added_to_the_cell_muB": 0.0, "atoms": ["Sn 0.00 0.00 0.00", "Mo 1.73 2.35 0.00", "Mo -2.36 -1.72 0.00", "Mo 1.91 0.12 -2.23", "Mo 1.91 0.12 2.23", "Mo -0.68 -1.73 2.30", "Mo -0.68 -1.73 -2.30", "Mo -1.77 2.45 0.00", "Mo 2.34 -1.94 0.00", "Mo -2.10 0.41 2.24", "Mo -2.10 0.41 -2.24", "Mo -0.03 2.26 -2.20", "Mo -0.03 2.26 2.20", "Mo 3.62 0.27 0.00", "Mo -3.74 0.53 0.00"]}, "in_the_perfect_crystal": {"nearest_atoms": "14 Mo at 2.78–3.12 Å", "ang_off_its_site": 0.0, "host_atoms_that_moved_over_0.3_bonds": 0, "Lowdin_charge_e": -0.34, "moment_added_to_the_cell_muB": 0.0, "atoms": ["Sn 0.00 0.00 0.00", "Mo 1.61 0.00 2.27", "Mo -1.61 0.00 -2.27", "Mo 1.61 0.00 -2.27", "Mo -1.61 0.00 2.27", "Mo -1.61 -2.27 0.00", "Mo 1.61 2.27 0.00", "Mo 1.61 -2.28 0.00", "Mo -1.61 2.28 0.00", "Mo 0.00 -2.21 -2.20", "Mo 0.00 2.21 2.20", "Mo 0.00 2.21 -2.20", "Mo 0.00 -2.21 2.20", "Mo -3.12 0.00 0.00", "Mo 3.12 0.00 0.00"]}}, "run_times": ["PBEsol relaxation of the host alone in the dipole's cell, with a search for lower electronic states, in our DFT code (588 atoms): 166 s on one H200.", "a search of a defect's sites and shapes, with the learned potential PET-MAD, 2 runs (252 to 588 atoms): 58 to 165 s each on 16 vCPUs (Intel Xeon).", "PBEsol relaxation of the defect in the dipole's cell, with a search for lower electronic states, in our DFT code, 5 runs (588 atoms): 163 to 205 s each on one H100.", "PBEsol single point of the host alone in the dipole's cell, on a finer mesh, in our DFT code (588 atoms): 70 s on one H200.", "PBEsol single point of the defect in the dipole's cell, on a finer mesh, in our DFT code, 2 runs (588 atoms): 88 to 89 s each on one H100.", "r²SCAN single point of the defect in the dipole's cell, with a search for lower electronic states, in our DFT code (588 atoms): 258 s on one H100.", "r²SCAN single point of the host alone in the dipole's cell, with a search for lower electronic states, in our DFT code (588 atoms): 254 s on one H200.", "RPBE single point of the defect in the dipole's cell, with a search for lower electronic states, in our DFT code (588 atoms): 143 s on one H100.", "RPBE single point of the host alone in the dipole's cell, with a search for lower electronic states, in our DFT code (588 atoms): 136 s on one H200.", "PBEsol relaxation of the host alone in the perfect supercell, with a search for lower electronic states, in our DFT code (252 atoms): 1,207 s on 16 vCPUs (AMD EPYC).", "PBEsol relaxation of the defect in the perfect supercell, with a search for lower electronic states, in our DFT code (252 atoms): 35 s on one H100.", "PBEsol single point of the host alone in the perfect supercell, on a finer mesh, in our DFT code (252 atoms): 23 s on one H200.", "PBEsol single point of the defect in the perfect supercell, on a finer mesh, in our DFT code (252 atoms): 27 s on one H100.", "r²SCAN single point of the defect in the perfect supercell, with a search for lower electronic states, in our DFT code (252 atoms): 52 s on one H100.", "r²SCAN single point of the host alone in the perfect supercell, with a search for lower electronic states, in our DFT code (252 atoms): 2,073 s on 16 vCPUs (AMD EPYC).", "RPBE single point of the defect in the perfect supercell, with a search for lower electronic states, in our DFT code (252 atoms): 31 s on one H100.", "RPBE single point of the host alone in the perfect supercell, with a search for lower electronic states, in our DFT code (252 atoms): 1,298 s on 16 vCPUs (AMD EPYC)."]}